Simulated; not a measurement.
{"series": "Core-level shifts of the host's atoms around a guest on a site of As next to O on a site of As in zinc-blende AlAs", "what_changes": "the guest and the charge, and with them at times the shape or the kind of site", "about": "These values are gathered from the members' own records, and the series may have further members that aren't given here. A pair of members is compared in the methods that have both. The methods disagree on it if two put it in opposite orders, each by more than any stated margin, and it's otherwise too close to tell if one is within that margin. Signs are counted likewise. A percentage is null where the mean size is within the margin. Agreement between methods doesn't show that they're right.", "quantities": [{"quantity": "the Al 2p shift of the defect's own Al, or else of the one whose bonds it changes most, or if our count of bonds finds none, of the one within 5.5 Å that has the largest initial-state shift, against its own site in the perfect crystal (or, if it's on none, the mean of the sites), in eV", "methods_and_checks": ["Each is a ΔSCF shift in VASP, with a whole core hole, on r²SCAN's structure in a cell of 216 sites, and is positive for a higher binding energy. A small v is a vacancy. This method missed its lab check: r²SCAN's shifts of hosts' atoms were a mean 56% off those measured for the same bonds at surfaces, at interfaces and in films, mostly too large at charged defects and too small at neutral ones, and its shifts of guests were 89% off. That of Si–H in silicon had the wrong sign, and no metal's line was checked. In our tests on a few gas molecules, the frozen core of this PAW file for Al put two Al 2p shifts a mean 0.15 eV (12%) off all-electron ΔSCF's in PySCF. With one k-point, atoms that should be alike beside a deep defect in silicon can differ in their places and shifts, and the most shifted of them is the one given. This host has shown the same error."], "members": [{"member": "C_As–O_As(0)", "note": "The Al is on or near a site of its own, 1.9 Å from the nearest part of the defect, and has 1 C at 1.94 Å and 2 As at 2.45 Å.", "r²SCAN": 0.52, "HSE06": 0.59, "PBEsol": 0.48}, {"member": "O_As–O_As(+2)", "note": "The Al is on or near a site of its own, 1.9 Å from the nearest part of the defect, and has 2 O at 1.89 Å and 2 As at 2.58 Å.", "r²SCAN": 2.25, "HSE06": 2.25, "PBEsol": 2.04}], "agreement": {"margin": 0.1, "all methods": {"on_each_member's_sign": {"agree": 2, "disagree": 0}, "on_each_pair's_order": {"agree": 1, "disagree": 0}}, "HSE06 against r²SCAN": {"on_each_member's_sign": {"agree": 2, "disagree": 0}, "on_each_pair's_order": {"agree": 1, "disagree": 0}, "mean_difference": 0.035, "mean_absolute_difference_as_percent_of_the_mean_size": 2.5, "mean_absolute_difference_in_changes_between_members_as_percent_of_their_mean_size": 4.0}, "PBEsol against r²SCAN": {"on_each_member's_sign": {"agree": 2, "disagree": 0}, "on_each_pair's_order": {"agree": 1, "disagree": 0}, "mean_difference": -0.125, "mean_absolute_difference_as_percent_of_the_mean_size": 9.0, "mean_absolute_difference_in_changes_between_members_as_percent_of_their_mean_size": 9.8}}}]}